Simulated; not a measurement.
{"formula": "RbNp2SbS8", "space_group": "Cm", "property": "Bader charges", "method": {"name": "r²SCAN+rVV10, with Bader's analysis of the density", "program": "our DFT code", "known_error": "In our tests on over 100 crystals, our DFT code's and VASP's mean charges of an element differed by 0.01 e in the median, and by about 0.3 e at most, in perchlorates, where our DFT code's match a calculation with all the electrons."}, "notes": ["Sites are numbered by element in the order of the structure's list, and are given only where an element's atoms differ by 0.05 e or more.", "A Bader charge is not an oxidation state: in a salt it's usually smaller, and in an alloy it also counts how the atoms share the space.", "Our own script averages the atoms' charges, and gives any maximum of the density on a bond between two like atoms of a non-metal or metalloid to those atoms.", "The values leave out spin–orbit coupling.", "The remaining notes are on the crystal's structure and ground state.", "A partly filled 5f shell has several states in r²SCAN, and a calculation can end in one that is up to 0.1 eV per atom above the lowest, with another gap and another ranking of the magnetic orders.", "The ground state's moments on neptunium are the spins alone, without the orbital moments that spin–orbit coupling brings. The real moments on neptunium, and their order, may be quite different, or they may vanish.", "r²SCAN puts the filled 5f levels of neptunium too high and the empty ones too low, so the real gap may be much wider than r²SCAN's.", "r²SCAN+rVV10 can choose the wrong magnetic order, or give one to a crystal that really has none."], "caution": "The crystal's structure or ground state is in some doubt; see the notes after the results.", "structure": {"cell": {"a": 7.996, "b": 11.102, "c": 7.177, "beta": 106.41}, "sites": [["Rb", "2a", 0, 0, 0], ["Np", "4b", 0.1296, 0.2519, 0.5304], ["Sb", "2a", 0.456, 0, 0.838], ["S", "2a", 0.1603, 0, 0.6175], ["S", "2a", 0.6445, 0, 0.6212], ["S", "4b", 0.3227, 0.1653, 0.2828], ["S", "4b", 0.3153, 0.3506, 0.2938], ["S", "4b", 0.4467, 0.2396, 0.7956]], "relaxed_in": "r²SCAN+rVV10", "starting_structure": "a guess, made by putting other elements into another crystal's structure, and relaxing or resizing it with learned potentials"}, "values": {"mean_charges_e": {"Rb": 0.82, "Np": 2.02, "Sb": 1.26, "S": -0.76}, "charges_of_unlike_sites_e": {"S1": -0.98, "S2": -0.97, "S3": -0.52, "S4": -0.53, "S5": -1.04}, "mean_basin_volumes_Å3": {"Rb": 25.1, "Np": 18.5, "Sb": 25.7, "S": 27.2}}, "ground_state": {"method": "r²SCAN+rVV10", "program": "our DFT code", "energy_above_hull_meV_per_atom": 0, "magnetic_order": "ferromagnetic", "kind_of_order_is_decided_in_this_method": false}, "notes_on_the_results": {"notes": ["The remaining notes are on the crystal's structure and ground state.", "The magnetic order is undecided, since the lowest states are too close to rank with confidence.", "The magnetic order is in doubt, since the runs that ranked the orders may have filled the orbitals differently."]}, "run_times": {"this_property": ["Our DFT code, r²SCAN+rVV10 single point with Bader charges (12 atoms, 128 k-points, spin-polarised): 4.8 min on 16 vCPUs (Intel Xeon)."]}}